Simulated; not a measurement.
{"formula": "Cd3InCr8S16", "space_group": "R3m", "property": "magnetic ground state among collinear orders", "method": {"name": "r²SCAN", "program": "dft", "known_error": "On metals of V to Ni other than oxides and halides in our tests, it told rightly whether a magnet has a net moment or is an antiferromagnet in 82 of 96, made strong magnets' net moments 14% too large on average, and gave moments to 13 of 22 that have no magnetic order. Its competing phases and elements may have used any of our builds. Put on one zero, their energies agreed within 0.13 meV per atom in nine of ten, but about one magnetic run in fifty ended in another state."}, "notes": ["The moments are spins alone, and a site's is that within a sphere whose radius is about 0.4 of its atom's shortest bond.", "A label such as Cr1 counts that element's sites, in the structure's order.", "The polarisation is averaged over about 0.1 eV.", "Moments that are too large can reverse the polarisation's sign, as they do in iron.", "In our tests r²SCAN made most magnetic metals' net moments too large, a few by over half. A weak moment can be several times too large, and even a large one may not be real.", "Without a U, r²SCAN can turn an insulating sulfide or selenide with moments into a metal, as r²SCAN did GaV₄S₈ in our tests, though most such metals had no gap in HSE06 either."], "caution": "Some of these results are doubtful; see the notes after them.", "values": {"magnetic_order": "ferromagnetic", "kind_of_order_is_decided_in_this_method": true, "net_moment_μB_per_formula_unit": 24.54, "magnetisation_T": 0.52, "site_moments_μB": {"Cr1": 2.88, "Cr2": 2.84, "Cr3": 2.87, "Cr4": 2.85, "S1": -0.07, "S2": -0.08, "S3": -0.06, "S4": -0.07, "S5": -0.07, "S6": -0.06, "S7": -0.07, "S8": -0.08}, "spin_polarisation_at_fermi_level_percent": 82, "list_of_orders": [{"order": "parallel spins", "energy_meV_per_magnetic_atom": 0}, {"order": "spins opposed in none of the Cr1–Cr4 pairs at 3.60 Å, all of the Cr2–Cr3 pairs at 3.63 Å, none of the Cr2–Cr4 pairs at 3.63 Å and none of the Cr1–Cr3 pairs at 3.72 Å", "energy_meV_per_magnetic_atom": 11.1}, {"order": "spins opposed in all of the Cr1–Cr4 pairs at 3.60 Å, none of the Cr2–Cr3 pairs at 3.63 Å, none of the Cr2–Cr4 pairs at 3.63 Å and none of the Cr1–Cr3 pairs at 3.72 Å", "energy_meV_per_magnetic_atom": 11.6}]}, "structure": {"cell": {"a": 7.288, "c": 35.701}, "sites": [["Cd", "3a", 0, 0, 0], ["Cd", "3a", 0, 0, 0.1251], ["Cd", "3a", 0, 0, 0.4998], ["In", "3a", 0, 0, 0.6246], ["Cr", "3a", 0, 0, 0.314], ["Cr", "3a", 0, 0, 0.8119], ["Cr", "9b", 0.165, 0.835, 0.8952], ["Cr", "9b", 0.1658, 0.8342, 0.3959], ["S", "3a", 0, 0, 0.1952], ["S", "3a", 0, 0, 0.4299], ["S", "3a", 0, 0, 0.6943], ["S", "3a", 0, 0, 0.9298], ["S", "9b", 0.1465, 0.8535, 0.768], ["S", "9b", 0.1471, 0.8529, 0.2686], ["S", "9b", 0.1864, 0.8136, 0.0236], ["S", "9b", 0.1868, 0.8132, 0.5229]], "relaxed_in": "r²SCAN", "starting_structure": "a guess, made by putting other elements into another crystal's structure, and relaxing or resizing it with learned potentials"}, "ground_state": {"method": "r²SCAN", "program": "dft", "energy_above_hull_meV_per_atom": 8}, "notes_on_the_results": {"notes": ["By their coarse meshes of k-points, the list's energies can be several meV off.", "This is the lowest state found from 20 collinear starts. The list's distances and energies, per Cr, are from rougher runs with fewer k-points, on the structure relaxed from parallel spins. With the two compared states relaxed and with the full k-points, the best other state of short period (spins opposed in none of the Cr1–Cr4 pairs at 3.60 Å, all of Cr2–Cr3 at 3.63 Å, all of Cr2–Cr4 at 3.63 Å and none of Cr1–Cr3 at 3.72 Å) lies 17.6 meV per Cr higher. An order that turns over less often, as with two layers up and two down, or unevenly, as with one spin in four, lies closer to parallel spins, at +10.2 meV per Cr with the full k-points, but isn't counted as the best other state. At least one more order whose period is longer than the shortest in its direction lies closer too, and isn't counted either. The list leaves out further states, from +12.0 up.", "The ground state's Fermi level lies about 0.7 eV above a gap of about 1.0 eV, with 1 electron between them for every 28 atoms. It isn't a half-metal: the majority spin has a gap of 1.42 eV, but the Fermi level lies 0.26 eV above it."]}}